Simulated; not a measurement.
{"property": "how strain changes a point defect's energies", "host": "4H-SiC", "formula": "SiC", "defect": "an interstitial Ti", "symbol": "Ti_i", "method": "Plane-wave PAW DFT, in a supercell of 400 sites with one k-point at Γ, Gaussian smearing of 0.01 eV and no symmetry, at 0 K and without vibrations, dispersion or spin–orbit coupling. Each charge starts from its own lowest site, structure and spin, which a search of many sites, rebonded shapes and random moves had found in r²SCAN and HSE06, without strain. HSE06 relaxed the atoms to 0.005 eV/Å without strain, and to 0.01 at each strain of the series. DD-r²SCAN and r²SCAN each moved the atoms again, without strain. Each method has its own lattice and elastic constants, and its cutoff's middle is 390 eV in HSE06, 450 eV in DD-r²SCAN and 450 eV in r²SCAN. DD-r²SCAN is a dielectric-dependent global hybrid on r²SCAN, whose 15.1% of exact exchange is the inverse of r²SCAN's optical permittivity. G₀W₀ gives only the slope of the host's gap, on r²SCAN's orbitals and lattice and among 6×6×2 k-points. Each relaxed cell was searched for lower electronic states, with an open shell's net spin held. A strained one starts from the unstrained structure and magnetic order, so another form may come lower under strain. Dipoles come from the stress less the perfect supercell's, averaged over the defect's own symmetry. Charged formation energies have Kumagai and Oba's correction, with r²SCAN's static permittivity and its slope in the strain. Their dipoles take the band edge's own slope, in place of the program's estimated offset.", "known_error": "Against measurements, and as a share of their mean size, HSE06 missed the volumes of 12 dopants in Si, Ge, GaAs and diamond by 20% on average, the pressure shifts of 16 levels in Si, Ge, GaAs and InP by 19%, and the traceless dipoles of 6 defects in Si and diamond by 26%, with every clear sign right. Most of those levels' shifts are largely the band's own. No other host was checked, and so no oxide or nitride.", "definitions": "Strain and stress are positive in tension. The conventional cell's a lies along x and its b in the plane of x and y, and tensors are listed as xx, yy, zz, yz, xz and xy. The elastic dipole is minus the formation energy's slope in the strain, with the atoms' chemical potentials fixed. The relaxation volume is that energy's slope in the pressure, where 1 Å³ is 6.24 meV/GPa. It's the crystal's change of volume at a fixed number of sites. An atom's listed neighbours are only its nearest, and may leave out bonds that are over about a tenth longer. A charged defect's values depend on where its electrons go, and have the Fermi level tied to the valence band's top unless they name the conduction band. Where a strain splits either edge, dipoles and slopes take its mean, while the series takes the highest valence state and the lowest conduction one. Under biaxial strain the crystal is a film on the named plane with a free face, and under uniaxial stress a bar along the named direction with free sides, both by linear elasticity. Slopes are for the printed orientation under each equivalent plane or direction. The series takes at each sign the one that lowers the energy most, as if the defect could turn. Each charge is oriented and turned by itself, so the difference of two charges' printed slopes needn't be a level's. The values hold only for the printed form and its copies under the host's symmetry. Any form on an unlike site or along an unlike bond (basal instead of along c, or the reverse) wasn't strained, though it can lie close in energy and have slopes of the other sign.", "notes": ["At the charge 0: Another spin lay close in the search, so the spin is uncertain.", "By the search it can also take the charge +3 and +4, at which it wasn't strained."], "host_crystal": {"space_group": "P6_3mc", "a_b_c_Å": {"HSE06": [3.073, 3.073, 10.056], "DD-r²SCAN": [3.069, 3.069, 10.048], "r²SCAN": [3.078, 3.078, 10.077]}, "volume_per_atom_Å3": {"HSE06": 10.28, "DD-r²SCAN": 10.25, "r²SCAN": 10.33}, "bulk_modulus_GPa": {"HSE06": 233, "DD-r²SCAN": 235, "r²SCAN": 227}, "elastic_constants_in_HSE06_GPa": {"C11": 528, "C12": 115, "C13": 58, "C33": 577, "C44": 171, "C66": 207}, "band_gap_eV": {"HSE06": 3.15, "DD-r²SCAN": 3.51, "r²SCAN": 2.61}, "gap_under_pressure_meV_per_GPa": {"HSE06": 2.4, "DD-r²SCAN": 3.0, "r²SCAN": 2.2, "G₀W₀": 4.4}, "dipole_to_add_per_unit_charge_for_the_conduction_band_in_HSE06_eV": [-2.6, -2.6, 6.7, 0.0, 0.0, 0.0]}, "states": [{"charge": 2, "net_spin_μB": 2, "structure_in_HSE06": {"point_group_within_0.04_Å": "3m", "in_words": "One Ti lies between the sites, with 3 C at 2.09 Å, 3 Si at 2.22 Å, 3 C at 2.33 Å and 3 Si at 2.52 Å. The largest moments, in μB, are 1.06 on Ti.", "nearest_atoms_Å": ["Ti 0.00 0.00 0.00", "C 0.00 -1.82 1.03", "C 1.58 0.91 1.03", "C -1.58 0.91 1.03", "Si 0.00 -1.98 -1.01", "Si 1.71 0.99 -1.01", "Si -1.71 0.99 -1.01", "C 0.00 1.78 -1.51", "C 1.54 -0.89 -1.51", "C -1.54 -0.89 -1.51", "Si 0.00 1.87 1.69", "Si 1.62 -0.94 1.69", "Si -1.62 -0.94 1.69"]}, "Bader_charges_and_volumes_in_HSE06": "Ti +1.22 e and 7.7 Å³; the perfect host's C -2.87 e and 16.3 Å³; the perfect host's Si +2.87 e and 4.3 Å³", "elastic_dipole_eV": {"HSE06": [22.6, 22.6, 7.9, 0.0, 0.0, 0.0], "DD-r²SCAN": [23.1, 23.1, 8.9, 0.0, 0.0, 0.0], "r²SCAN": [23.0, 23.0, 8.9, 0.0, 0.0, 0.0]}, "relaxation_volume_Å3": {"HSE06": 12.1, "DD-r²SCAN": 12.5, "r²SCAN": 12.9}, "relaxation_volume_with_the_Fermi_level_at_the_conduction_band_Å3": {"HSE06": 12.9, "DD-r²SCAN": 13.4, "r²SCAN": 13.6}, "slopes_of_the_formation_energy": {"meV_per_%_of_biaxial_strain": {"(0 0 1)": {"HSE06": -435, "DD-r²SCAN": -446, "r²SCAN": -444}}, "meV_per_%_of_strain_under_uniaxial_stress": {"[1 0 0], [1 1 0], [0 1 0]": {"HSE06": -172, "DD-r²SCAN": -178, "r²SCAN": -178}}}}, {"charge": 1, "net_spin_μB": 3, "structure_in_HSE06": {"point_group_within_0.04_Å": "3m", "in_words": "One Ti lies between the sites, with 3 C at 2.12 Å, 3 Si at 2.22 Å, 3 C at 2.34 Å and 3 Si at 2.47 Å. The largest moments, in μB, are 1.42 on Ti, 0.12 on C, 0.12 on C and 0.12 on C.", "nearest_atoms_Å": ["Ti 0.00 0.00 0.00", "C -1.62 -0.94 0.99", "C 0.00 1.87 0.99", "C 1.62 -0.93 0.99", "Si -1.72 -0.99 -0.99", "Si 0.00 1.99 -0.99", "Si 1.72 -0.99 -0.99", "C -1.54 0.89 -1.52", "C 0.00 -1.78 -1.52", "C 1.54 0.89 -1.52", "Si -1.59 0.92 1.65", "Si 0.00 -1.84 1.65", "Si 1.59 0.92 1.65"]}, "Bader_charges_and_volumes_in_HSE06": "Ti +1.01 e and 8.1 Å³", "elastic_dipole_eV": {"HSE06": [23.0, 23.0, 6.8, 0.0, 0.0, 0.0], "DD-r²SCAN": [23.6, 23.6, 7.7, 0.0, 0.0, 0.0], "r²SCAN": [23.4, 23.4, 7.5, 0.0, 0.0, 0.0]}, "relaxation_volume_Å3": {"HSE06": 12.1, "DD-r²SCAN": 12.4, "r²SCAN": 12.8}, "relaxation_volume_with_the_Fermi_level_at_the_conduction_band_Å3": {"HSE06": 12.4, "DD-r²SCAN": 12.9, "r²SCAN": 13.1}, "slopes_of_the_formation_energy": {"meV_per_%_of_biaxial_strain": {"(0 0 1)": {"HSE06": -446, "DD-r²SCAN": -458, "r²SCAN": -456}}, "meV_per_%_of_strain_under_uniaxial_stress": {"[1 0 0], [1 1 0], [0 1 0]": {"HSE06": -176, "DD-r²SCAN": -183, "r²SCAN": -182}}}}, {"charge": 0, "net_spin_μB": 2, "structure_in_HSE06": {"point_group_within_0.04_Å": "m", "in_words": "One Ti lies between the sites, with 3 C at 2.13 to 2.14 Å, 3 Si at 2.20 to 2.22 Å, 3 C at 2.32 to 2.36 Å and 3 Si at 2.39 to 2.46 Å. The largest moments, in μB, are 0.90 on Ti and 0.10 on C.", "nearest_atoms_Å": ["Ti 0.00 0.00 0.00", "C -1.63 -0.94 0.99", "C -0.05 1.90 0.98", "C 1.62 -0.99 0.98", "Si -1.71 -0.99 -0.97", "Si -0.05 1.99 -0.97", "Si 1.70 -1.03 -0.97", "C 1.52 0.88 -1.51", "C -1.56 0.91 -1.52", "C 0.00 -1.80 -1.52", "Si 1.54 0.89 1.59", "Si -1.60 0.92 1.63", "Si 0.00 -1.84 1.63"]}, "Bader_charges_and_volumes_in_HSE06": "Ti +0.88 e and 8.3 Å³", "elastic_dipole_eV": {"HSE06": [21.9, 26.3, 5.9, -0.6, -1.1, -3.9], "DD-r²SCAN": [22.5, 27.0, 6.9, -0.7, -1.1, -4.0], "r²SCAN": [22.3, 26.8, 6.7, -0.6, -1.1, -3.8]}, "relaxation_volume_Å3": {"HSE06": 12.4, "DD-r²SCAN": 12.8, "r²SCAN": 13.1}, "slopes_of_the_formation_energy": {"meV_per_%_of_biaxial_strain": {"(0 0 1)": {"HSE06": -470, "DD-r²SCAN": -482, "r²SCAN": -480}}, "meV_per_%_of_strain_under_uniaxial_stress": {"[1 0 0], [1 1 0]": {"HSE06": -159, "DD-r²SCAN": -165, "r²SCAN": -165}, "[0 1 0]": {"HSE06": -240, "DD-r²SCAN": -248, "r²SCAN": -245}}}}], "levels": [{"transition": "(+2/+1)", "above_the_valence_band_eV": {"HSE06": 1.85, "DD-r²SCAN": 1.99, "r²SCAN": 1.44}, "growth_of_its_distance_from_the_valence_band_meV_per_GPa": {"HSE06": 0, "DD-r²SCAN": 0, "r²SCAN": -1}, "growth_of_its_distance_from_the_conduction_band_meV_per_GPa": {"HSE06": 3, "DD-r²SCAN": 3, "r²SCAN": 3}}, {"transition": "(+1/0)", "above_the_valence_band_eV": {"HSE06": 2.71, "DD-r²SCAN": 2.91, "r²SCAN": 2.21}, "growth_of_its_distance_from_the_valence_band_meV_per_GPa": {"HSE06": 2, "DD-r²SCAN": 2, "r²SCAN": 2}, "growth_of_its_distance_from_the_conduction_band_meV_per_GPa": {"HSE06": 0, "DD-r²SCAN": 1, "r²SCAN": 0}}], "agreement_of_the_methods": "Each of the defect's volumes and slopes has 3 methods. Of the 12 that aren't close to zero, they agree on every sign, and their range is a median 4% of the largest size.", "series_in_HSE06": {"hydrostatic_pressure": {"volume_change_%": [-1.5, 0.0, 1.5], "pressure_GPa": [3.6, 0.0, -3.38], "band_gap_eV": [3.154, 3.146, 3.137], "charge_+2": {"change_in_formation_energy_meV": [268, 0, -259], "the_same_at_the_conduction_band_meV": [285, 0, -277], "mean_distance_from_Ti_to_its_6_nearest_C_Å": [2.201, 2.212, 2.224]}, "charge_+1": {"change_in_formation_energy_meV": [267, 0, -258], "the_same_at_the_conduction_band_meV": [275, 0, -267], "mean_distance_from_Ti_to_its_6_nearest_C_Å": [2.215, 2.226, 2.238]}, "charge_0": {"change_in_formation_energy_meV": [274, 0, -265], "mean_distance_from_Ti_to_its_6_nearest_C_Å": [2.228, 2.24, 2.252]}, "(+2/+1)_above_the_valence_band_eV": [1.852, 1.853, 1.854], "(+1/0)_above_the_valence_band_eV": [2.714, 2.707, 2.7]}, "biaxial_strain_on_(0 0 1)": {"strain_%": [-2.0, -1.0, 0.0, 1.0, 2.0], "stress_GPa": [-13.71, -6.58, 0.0, 6.06, 11.62], "volume_change_per_unit_strain": 1.8, "band_gap_eV": [2.986, 3.073, 3.146, 3.145, 3.042], "rise_of_the_valence_top_beyond_its_mean_slope_meV": [14, 3, 0, 62, 158], "charge_+2": {"change_in_formation_energy_meV": [929, 450, 0, -304, -526], "the_same_at_the_conduction_band_meV": [609, 304, 0, -306, -734], "mean_distance_from_Ti_to_its_6_nearest_C_Å": [2.189, 2.2, 2.212, 2.224, 2.237]}, "charge_+1": {"change_in_formation_energy_meV": [934, 456, 0, -377, -705], "the_same_at_the_conduction_band_meV": [774, 383, 0, -378, -809], "mean_distance_from_Ti_to_its_6_nearest_C_Å": [2.2, 2.213, 2.226, 2.24, 2.254]}, "charge_0": {"change_in_formation_energy_meV": [953, 474, 0, -467, -925], "mean_distance_from_Ti_to_its_6_nearest_C_Å": [2.214, 2.226, 2.24, 2.254, 2.268]}, "(+2/+1)_above_the_valence_band_eV": [1.858, 1.859, 1.853, 1.781, 1.674], "(+1/0)_above_the_valence_band_eV": [2.726, 2.725, 2.707, 2.617, 2.487]}, "uniaxial_stress_along_[1 0 0]_unless_another_is_named": {"strain_%": [-1.0, 0.0, 1.0], "stress_GPa": [-5.12, 0.0, 4.87], "volume_change_per_unit_strain": 0.71, "band_gap_eV": [3.04, 3.146, 3.068], "rise_of_the_valence_top_beyond_its_mean_slope_meV": [55, 0, 50], "charge_+2": {"change_in_formation_energy_meV": [282, 0, -73], "the_same_at_the_conduction_band_meV": [70, 0, -229], "mean_distance_from_Ti_to_its_6_nearest_C_Å": [2.207, 2.212, 2.217]}, "charge_+1": {"change_in_formation_energy_meV": [231, 0, -127], "the_same_at_the_conduction_band_meV": [125, 0, -205], "mean_distance_from_Ti_to_its_6_nearest_C_Å": [2.221, 2.226, 2.232]}, "charge_0": {"direction": ["[1 0 0]", null, "[0 1 0]"], "change_in_formation_energy_meV": [138, 0, -246], "mean_distance_from_Ti_to_its_6_nearest_C_Å": [2.235, 2.24, 2.246]}, "(+2/+1)_above_the_valence_band_eV": [1.802, 1.853, 1.799], "(+1/0)_above_the_valence_band_eV": [2.614, 2.707, 2.589]}}, "run_times": ["HSE06 relaxation and search for lower states of the perfect supercell, in the DFT code (400 atoms): 36 s on one H200.", "HSE06 relaxation and search for lower states, in the DFT code, 3 runs (401 atoms): 35 to 56 s each on one H200.", "HSE06 relaxations and searches for lower states under strain of the perfect supercell, in the DFT code, 4 runs (400 atoms): 63 to 113 s each on one H200.", "HSE06 relaxations and searches for lower states under strain, in the DFT code, 3 runs (401 atoms): 226 to 316 s each on one H200.", "DD-r²SCAN relaxation and search for lower states of the perfect supercell, in the DFT code (400 atoms): 45 s on one H100.", "DD-r²SCAN relaxation and search for lower states, in the DFT code, 3 runs (401 atoms): 50 to 70 s each on one H200.", "r²SCAN relaxation and search for lower states of the perfect supercell, in the DFT code (400 atoms): 122 s on 16 vCPUs (AMD EPYC).", "r²SCAN relaxation and search for lower states, in the DFT code, 3 runs (401 atoms): 218 to 486 s each on 16 vCPUs (Intel Xeon)."]}